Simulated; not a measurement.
{"material": "P6₃/mmc BaNiO₃(10-10) on R-3m Al₄C₃(0001)", "family": "junctions of semiconductors and insulators", "design": {"substrate": "Al4C3", "film": "BaNiO3", "fit": 1}, "method": "One abrupt interface between two stoichiometric slabs in vacuum, at 0 K, with the film strained to the substrate. Indices are on the axes of each space group's standard setting. Each crystal was relaxed beforehand in r²SCAN+rVV10 in VASP. The learned potential PET-MAD ranked its faces and endings, and with D3 chose the arrangement, and but for magnetic metals and some other magnets set the film's thinning and inner displacements and each slab's far face, which DFT holds as they are. r²SCAN+rVV10 in our DFT code (PAW, 480 eV, dipole correction) relaxed up to 6 Å on each side of the interface, and the same atoms of each slab alone, for up to three pairs of endings. The values are those of the pair with the highest work of separation less the cost of its two cuts, which is the potential's less what the bare slabs gain in DFT. Band edges are those of the unstrained bulk crystals in HSE06, plus any spin–orbit shift from r²SCAN in VASP, lined up by the atoms' potentials in each slab's middle, and followed to the interface along any field there.", "check_against_measurements": {"summary": "The valence offsets were compared with published measurements on 103 pairs, whatever face was measured, and the conduction offsets on 40, many of them derived from measured gaps. They were 0.91 and 0.93 eV off (root mean square). Half of the valence offsets were within 0.38 eV, but 19 missed by over 1 eV, and the worst by 3.9 eV. Sorted afterwards, those with a face that is said to be made neutral by a partly filled plane, or with a warning of a field, did no better than predicting no change, and those with a gap of over 6 eV were about 1.2 eV off. The work and the dipole are unchecked. About a fifth of the library was added after this comparison: most of its magnets, ordered alloys and semimetals, every crystal of over 24 atoms, and those with Pr, Nd or a noble gas.", "properties": {"valence offset": {"bar": "missed, with a mean error in a change of 0.92 eV, against a bar of 0.35 and 1.76 for predicting no change", "least_change_taken_as_resolved": "0.95 eV"}, "conduction offset": {"bar": "missed, with a mean error in a change of 0.70 eV, against a bar of 0.35 and 1.42 for predicting no change", "least_change_taken_as_resolved": "0.95 eV"}}}, "known_limit": "Our DFT code often warns that a k-mesh, which is shifted off Γ, lacks the crystal's symmetry. For 107 bulk crystals with that warning, the HSE06 gaps were within 0.1 eV of VASP's. Its effect on the slabs is untested.", "warnings": ["Nothing tests how far the two crystals would react in time, or whether this interface could be grown. Other faces, endings or oxygen contents can give very different values."], "caution": "Some of these results are doubtful; see the notes after them.", "substrate": {"formula": "Al4C3", "space_group": "R-3m", "lattice_lengths_A": [3.33, 3.33, 24.898], "face": "(0001)", "cells_in_the_ending": 1, "outer_planes_before_relaxing": "Al, C at 0.3 Å, Al at 2.2 Å", "on_the_relaxed_bare_face": "each element's outermost atom lies at a depth of 0.0 Å for Al and 0.2 Å for C", "hse06_gap_eV": 2.14, "r2scan_rvv10_gap_without_spin_orbit_coupling_eV": 1.67, "spin_orbit_coupling_included": false, "bare_ionisation_energy_eV": 4.65, "bare_electron_affinity_eV": 2.5}, "film": {"formula": "BaNiO3", "space_group": "P6_3/mmc", "lattice_lengths_A": [5.616, 5.616, 4.764], "face": "(10-10)", "cells_in_the_ending": 1, "outer_planes_before_relaxing": "BaO, O₂ at 0.9 Å, Ni₂ at 1.6 Å, O₂ at 2.3 Å", "on_the_relaxed_bare_face": "each element's outermost atom lies at a depth of 0.0 Å for O, 0.1 Å for Ba and 1.4 Å for Ni", "note": "The lattice lengths are the unstrained crystal's, and the bare levels the strained film's.", "hse06_gap_eV": 3.2, "r2scan_rvv10_gap_without_spin_orbit_coupling_eV": 1.62, "spin_orbit_coupling_included": true, "bare_ionisation_energy_eV": 5.5, "bare_electron_affinity_eV": 2.31}, "fit": "2 cells of BaNiO₃(10-10) on 6 of Al₄C₃(0001), with [1-210] along [10-10], in 57.6 Å² and 226 atoms; the film is strained by +4.9% and +2.7% in the plane and −1.6% along its normal", "values": {"valence_offset_eV": -1.97, "conduction_offset_eV": -0.91, "work_of_separation_J_per_m2": 0.71, "shortest_distance_across_A": 1.9, "interface_dipole_eV": -1.11, "alignment": "staggered (type II), with the lower conduction edge in BaNiO₃ and the higher valence edge in Al₄C₃"}, "standard_errors": {}, "definitions": {"valence_offset_eV": "The film's valence edge less the substrate's.", "conduction_offset_eV": "The film's conduction edge less the substrate's.", "work_of_separation_J_per_m2": "The energy to part the interface into two relaxed slabs, with the film still strained.", "shortest_distance_across_A": "The shortest distance between an atom of the substrate and one of the film.", "interface_dipole_eV": "How far joining raises the film's levels against the substrate's, from where a common vacuum level puts them."}, "search": ["the learned potential PET-MAD, with D3's dispersion, relaxed 32 placings, and has a work of separation of 0.84 J/m² for this one", "Al₄C₃ ends, before relaxing and in one cell of its face, in Al, C at 0.3 Å, Al at 2.2 Å", "BaNiO₃ ends, before relaxing and in one cell of its face, in BaO, O₂ at 0.9 Å, Ni₂ at 1.6 Å, O₂ at 2.3 Å"], "other_endings": [], "bonding": "shortest distance across 1.90 Å (O–Al, the film's atom first); contacts within 1.17 times their covalent radii and 0.7 Å of both atoms' shortest: O–Al 5.2 per nm² at 1.90–1.99 Å, Ba–Al 5.2 per nm² at 2.95–3.30 Å, Ba–C 6.9 per nm² at 3.05–3.31 Å", "structure": {"cell_A": [[0.0, 5.768, 0.0], [-9.991, 0.0, 0.0], [0.0, 0.0, 60.48]], "symbols": "Al C Al C Al C Al Al C Al C Al C Al Al C Al C Al C Al Al C Al C Al C Al Al C Al C Al C Al Al C Al C Al C Al Al C Al C Al C Al Al C Al C Al C Al Al C Al C Al C Al Al C Al C Al C Al Al C Al C Al C Al Al C Al C Al C Al Al C Al C Al C Al Al C Al C Al C Al Al C Al C Al C Al Al C Al C Al C Al Al C Al C Al C Al Al C Al C Al C Al Ba O O O Ni Ni O O O Ba Ba O O O Ni Ni O O O Ba Ba O O O Ni Ni O O O Ba Ba O O O Ni Ni O O O Ba Ba O O O Ni Ni O O O Ba Ba O O O Ni Ni O O O Ba Ba O O O Ni Ni O O O Ba Ba O O O Ni Ni O O O Ba Ba O O O Ni Ni O O O Ba Ba O O O Ni Ni O O O Ba", "substrate_atoms": 126, "positions_from_the_learned_potential_A": [[-6.66, 1.92, 6.6], [-6.66, 5.76, 6.84], [-6.66, 5.76, 8.78], [-6.66, 1.92, 9.79], [-4.99, 0.96, 10.77], [-5.0, 0.96, 12.68], [-6.66, 1.92, 13.02], [-5.0, 0.96, 14.83], [-6.66, 1.92, 15.17], [-6.66, 1.92, 17.08], [-5.0, 0.96, 18.07], [-5.0, 2.88, 19.07], [-5.0, 2.88, 20.98], [-5.0, 0.96, 21.31], [-3.33, 0.0, 23.13], [-5.0, 0.96, 23.47], [-5.0, 0.95, 25.4], [-6.66, 5.76, 26.37], [-6.65, 2.0, 27.41], [-6.66, 1.91, 29.33], [-8.24, 3.01, 29.91], [-8.33, 4.8, 6.6], [-8.33, 2.88, 6.84], [-8.32, 2.88, 8.78], [-8.33, 4.8, 9.79], [-6.66, 3.84, 10.77], [-6.66, 3.85, 12.68], [-8.33, 4.81, 13.02], [-6.66, 3.85, 14.83], [-8.33, 4.81, 15.17], [-8.33, 4.81, 17.08], [-6.66, 3.85, 18.07], [-6.66, 5.77, 19.07], [-6.66, 5.77, 20.98], [-6.66, 3.85, 21.31], [-5.0, 2.88, 23.13], [-6.66, 3.85, 23.47], [-6.67, 3.85, 25.37], [-8.33, 2.89, 26.35], [-8.34, 4.79, 27.32], [-8.32, 4.87, 29.23], [-0.02, 0.06, 29.36], [-3.33, 1.92, 6.6], [-3.33, 5.76, 6.84], [-3.33, 5.76, 8.78], [-3.33, 1.92, 9.79], [-1.66, 0.96, 10.77], [-1.67, 0.96, 12.68], [-3.33, 1.92, 13.02], [-1.67, 0.96, 14.83], [-3.33, 1.92, 15.17], [-3.33, 1.92, 17.08], [-1.67, 0.96, 18.07], [-1.67, 2.88, 19.07], [-1.67, 2.88, 20.98], [-1.67, 0.96, 21.31], [-0.0, 0.0, 23.13], [-1.67, 0.96, 23.47], [-1.65, 0.98, 25.4], [-3.34, 5.77, 26.39], [-3.34, 2.03, 27.4], [-3.33, 1.91, 29.31], [-4.99, 2.78, 30.04], [-5.0, 4.8, 6.6], [-5.0, 2.88, 6.84], [-4.99, 2.88, 8.78], [-5.0, 4.8, 9.79], [-3.33, 3.84, 10.77], [-3.33, 3.85, 12.68], [-5.0, 4.81, 13.02], [-3.33, 3.85, 14.83], [-5.0, 4.81, 15.17], [-5.0, 4.81, 17.08], [-3.33, 3.85, 18.07], [-3.33, 5.77, 19.07], [-3.33, 5.77, 20.98], [-3.33, 3.85, 21.31], [-1.67, 2.88, 23.13], [-3.33, 3.85, 23.47], [-3.33, 3.86, 25.37], [-5.0, 2.87, 26.31], [-5.02, 4.68, 27.32], [-4.99, 4.67, 29.24], [-6.58, 5.74, 29.27], [-0.0, 1.92, 6.6], [-0.0, 5.76, 6.84], [-9.99, 5.76, 8.78], [-0.0, 1.92, 9.79], [-8.32, 0.96, 10.77], [-8.33, 0.96, 12.68], [-0.0, 1.92, 13.02], [-8.33, 0.96, 14.83], [-9.99, 1.92, 15.17], [-9.99, 1.92, 17.08], [-8.33, 0.96, 18.07], [-8.33, 2.88, 19.07], [-8.33, 2.88, 20.98], [-8.33, 0.96, 21.31], [-6.66, 0.0, 23.13], [-8.33, 0.96, 23.47], [-8.34, 0.98, 25.4], [-9.99, 0.02, 26.37], [-9.99, 2.05, 27.48], [-9.99, 2.01, 29.45], [-1.74, 3.0, 29.92], [-1.67, 4.8, 6.6], [-1.67, 2.88, 6.84], [-1.66, 2.88, 8.78], [-1.67, 4.8, 9.79], [-9.99, 3.84, 10.77], [-0.0, 3.85, 12.68], [-1.67, 4.81, 13.02], [-0.0, 3.85, 14.83], [-1.67, 4.81, 15.17], [-1.67, 4.81, 17.08], [-0.0, 3.85, 18.07], [-0.0, 5.77, 19.07], [-0.0, 5.77, 20.98], [-0.0, 3.85, 21.31], [-8.33, 2.88, 23.13], [-9.99, 3.85, 23.47], [-9.99, 3.84, 25.37], [-1.66, 2.89, 26.35], [-1.63, 4.77, 27.31], [-1.68, 4.85, 29.21], [-3.4, 5.74, 29.16], [-0.54, 0.4, 53.83], [-0.52, 3.28, 53.88], [-8.01, 2.01, 53.15], [-8.01, 4.54, 53.15], [-9.25, 3.28, 52.49], [-6.77, 3.28, 52.49], [-0.52, 4.53, 51.77], [-0.52, 2.03, 51.77], [-8.01, 3.28, 51.04], [-8.03, 0.39, 50.81], [-0.53, 3.28, 49.23], [-0.53, 0.39, 49.07], [-8.02, 4.92, 48.35], [-8.02, 1.63, 48.35], [-9.27, 0.39, 47.64], [-6.77, 0.39, 47.64], [-0.53, 1.63, 46.93], [-0.53, 4.92, 46.93], [-8.02, 0.39, 46.21], [-8.02, 3.28, 46.05], [-0.53, 0.39, 44.45], [-0.53, 3.28, 44.28], [-8.02, 2.03, 43.56], [-8.02, 4.52, 43.56], [-9.27, 3.28, 42.86], [-6.77, 3.28, 42.86], [-0.53, 4.52, 42.15], [-0.53, 2.03, 42.15], [-8.02, 3.28, 41.43], [-8.02, 0.39, 41.26], [-0.53, 3.28, 39.66], [-0.53, 0.39, 39.5], [-8.02, 4.92, 38.78], [-8.02, 1.63, 38.78], [-9.27, 0.39, 38.07], [-6.77, 0.39, 38.07], [-0.53, 1.63, 37.37], [-0.53, 4.92, 37.37], [-8.02, 0.39, 36.65], [-7.89, 3.27, 36.51], [-0.41, 0.39, 35.02], [-9.99, 3.28, 34.76], [-7.41, 2.09, 33.87], [-7.44, 4.51, 33.94], [-8.77, 3.3, 33.3], [-6.24, 3.36, 33.03], [-0.03, 4.57, 32.68], [-0.02, 2.01, 32.7], [-7.72, 3.32, 31.7], [-8.01, 0.42, 32.0], [-5.53, 0.4, 53.83], [-5.52, 3.28, 53.88], [-3.02, 2.01, 53.15], [-3.02, 4.54, 53.15], [-4.26, 3.28, 52.49], [-1.78, 3.28, 52.49], [-5.51, 4.53, 51.77], [-5.51, 2.03, 51.77], [-3.02, 3.28, 51.04], [-3.03, 0.39, 50.81], [-5.53, 3.28, 49.23], [-5.53, 0.39, 49.07], [-3.03, 4.92, 48.35], [-3.03, 1.63, 48.35], [-4.28, 0.39, 47.64], [-1.78, 0.39, 47.64], [-5.53, 1.63, 46.93], [-5.53, 4.92, 46.93], [-3.03, 0.39, 46.21], [-3.03, 3.28, 46.05], [-5.53, 0.39, 44.45], [-5.53, 3.28, 44.28], [-3.03, 2.03, 43.56], [-3.03, 4.52, 43.56], [-4.28, 3.28, 42.86], [-1.78, 3.28, 42.86], [-5.53, 4.52, 42.15], [-5.53, 2.03, 42.15], [-3.03, 3.28, 41.43], [-3.03, 0.39, 41.26], [-5.53, 3.28, 39.66], [-5.53, 0.39, 39.5], [-3.03, 4.92, 38.78], [-3.03, 1.63, 38.78], [-4.28, 0.39, 38.07], [-1.78, 0.39, 38.07], [-5.53, 1.63, 37.37], [-5.53, 4.92, 37.37], [-3.03, 0.39, 36.65], [-2.93, 3.27, 36.48], [-5.35, 0.38, 34.9], [-5.0, 3.2, 34.4], [-2.56, 2.05, 33.91], [-2.54, 4.48, 33.98], [-3.75, 3.34, 33.05], [-1.23, 3.28, 33.31], [-4.96, 4.69, 32.52], [-4.99, 2.33, 31.93], [-2.29, 3.29, 31.71], [-2.48, 0.38, 31.98]], "relaxed_positions_A": [[-6.66, 1.92, 6.6], [-6.66, 5.76, 6.84], [-6.66, 5.76, 8.78], [-6.66, 1.92, 9.79], [-4.99, 0.96, 10.77], [-5.0, 0.96, 12.68], [-6.66, 1.92, 13.02], [-5.0, 0.96, 14.83], [-6.66, 1.92, 15.17], [-6.66, 1.92, 17.08], [-5.0, 0.96, 18.07], [-5.0, 2.88, 19.07], [-5.0, 2.88, 20.98], [-5.0, 0.96, 21.31], [-3.33, 0.0, 23.13], [-5.0, 0.96, 23.47], [-5.0, 0.96, 25.4], [-6.66, 5.76, 26.39], [-6.66, 2.0, 27.42], [-6.66, 1.91, 29.35], [-8.25, 3.02, 29.93], [-8.33, 4.8, 6.6], [-8.33, 2.88, 6.84], [-8.32, 2.88, 8.78], [-8.33, 4.8, 9.79], [-6.66, 3.84, 10.77], [-6.66, 3.85, 12.68], [-8.33, 4.81, 13.02], [-6.66, 3.85, 14.83], [-8.33, 4.81, 15.17], [-8.33, 4.81, 17.08], [-6.66, 3.85, 18.07], [-6.66, 5.77, 19.07], [-6.66, 5.77, 20.98], [-6.66, 3.85, 21.31], [-5.0, 2.88, 23.13], [-6.66, 3.85, 23.47], [-6.68, 3.85, 25.37], [-8.33, 2.89, 26.37], [-8.34, 4.79, 27.34], [-8.32, 4.87, 29.25], [-0.02, 0.05, 29.41], [-3.33, 1.92, 6.6], [-3.33, 5.76, 6.84], [-3.33, 5.76, 8.78], [-3.33, 1.92, 9.79], [-1.66, 0.96, 10.77], [-1.67, 0.96, 12.68], [-3.33, 1.92, 13.02], [-1.67, 0.96, 14.83], [-3.33, 1.92, 15.17], [-3.33, 1.92, 17.08], [-1.67, 0.96, 18.07], [-1.67, 2.88, 19.07], [-1.67, 2.88, 20.98], [-1.67, 0.96, 21.31], [0.0, 0.0, 23.13], [-1.67, 0.96, 23.47], [-1.65, 0.98, 25.4], [-3.33, 5.77, 26.42], [-3.34, 2.05, 27.4], [-3.32, 1.91, 29.32], [-4.99, 2.79, 30.05], [-5.0, 4.8, 6.6], [-5.0, 2.88, 6.84], [-4.99, 2.88, 8.78], [-5.0, 4.8, 9.79], [-3.33, 3.84, 10.77], [-3.33, 3.85, 12.68], [-5.0, 4.81, 13.02], [-3.33, 3.85, 14.83], [-5.0, 4.81, 15.17], [-5.0, 4.81, 17.08], [-3.33, 3.85, 18.07], [-3.33, 5.77, 19.07], [-3.33, 5.77, 20.98], [-3.33, 3.85, 21.31], [-1.67, 2.88, 23.13], [-3.33, 3.85, 23.47], [-3.32, 3.86, 25.37], [-5.0, 2.87, 26.33], [-5.03, 4.69, 27.32], [-4.98, 4.68, 29.25], [-6.58, 5.74, 29.29], [-0.0, 1.92, 6.6], [-0.0, 5.76, 6.84], [-9.99, 5.76, 8.78], [0.0, 1.92, 9.79], [-8.32, 0.96, 10.77], [-8.33, 0.96, 12.68], [0.0, 1.92, 13.02], [-8.33, 0.96, 14.83], [-9.99, 1.92, 15.17], [-9.99, 1.92, 17.08], [-8.33, 0.96, 18.07], [-8.33, 2.88, 19.07], [-8.33, 2.88, 20.98], [-8.33, 0.96, 21.31], [-6.66, 0.0, 23.13], [-8.33, 0.96, 23.47], [-8.34, 0.97, 25.4], [-9.99, 0.01, 26.37], [-9.98, 2.04, 27.49], [-9.98, 2.01, 29.46], [-1.73, 3.0, 29.94], [-1.67, 4.8, 6.6], [-1.67, 2.88, 6.84], [-1.66, 2.88, 8.78], [-1.67, 4.8, 9.79], [-9.99, 3.84, 10.77], [0.0, 3.85, 12.68], [-1.67, 4.81, 13.02], [0.0, 3.85, 14.83], [-1.67, 4.81, 15.17], [-1.67, 4.81, 17.08], [0.0, 3.85, 18.07], [0.0, 5.77, 19.07], [0.0, 5.77, 20.98], [0.0, 3.85, 21.31], [-8.33, 2.88, 23.13], [-9.99, 3.85, 23.47], [-9.98, 3.83, 25.37], [-1.65, 2.89, 26.36], [-1.61, 4.77, 27.32], [-1.67, 4.85, 29.23], [-3.38, 5.74, 29.11], [-0.67, 0.39, 53.78], [-0.65, 3.27, 53.83], [-8.14, 2.0, 53.1], [-8.14, 4.53, 53.1], [-9.38, 3.27, 52.44], [-6.91, 3.27, 52.44], [-0.65, 4.52, 51.72], [-0.65, 2.02, 51.72], [-8.14, 3.27, 50.99], [-8.16, 0.38, 50.76], [-0.66, 3.27, 49.18], [-0.66, 0.38, 49.02], [-8.15, 4.91, 48.29], [-8.15, 1.63, 48.29], [-9.4, 0.38, 47.59], [-6.91, 0.38, 47.59], [-0.66, 1.62, 46.88], [-0.66, 4.91, 46.88], [-8.15, 0.38, 46.16], [-8.16, 3.27, 46.0], [-0.66, 0.38, 44.4], [-0.66, 3.27, 44.23], [-8.15, 2.02, 43.51], [-8.15, 4.51, 43.51], [-9.4, 3.27, 42.81], [-6.91, 3.27, 42.8], [-0.66, 4.51, 42.1], [-0.66, 2.03, 42.1], [-8.15, 3.27, 41.38], [-8.16, 0.38, 41.21], [-0.66, 3.27, 39.61], [-0.66, 0.38, 39.45], [-8.15, 4.91, 38.73], [-8.15, 1.63, 38.73], [-9.4, 0.38, 38.02], [-6.91, 0.38, 38.02], [-0.66, 1.62, 37.32], [-0.66, 4.91, 37.32], [-8.15, 0.38, 36.59], [-7.91, 3.27, 36.44], [-0.43, 0.38, 34.94], [-9.98, 3.27, 34.75], [-7.4, 2.08, 33.88], [-7.45, 4.51, 33.95], [-8.76, 3.29, 33.29], [-6.23, 3.33, 33.06], [-0.02, 4.55, 32.66], [0.01, 2.02, 32.68], [-7.72, 3.32, 31.72], [-7.99, 0.41, 31.99], [-5.66, 0.39, 53.78], [-5.65, 3.27, 53.83], [-3.15, 2.0, 53.1], [-3.15, 4.53, 53.1], [-4.39, 3.27, 52.44], [-1.91, 3.27, 52.44], [-5.64, 4.52, 51.72], [-5.64, 2.02, 51.72], [-3.15, 3.27, 50.99], [-3.16, 0.38, 50.76], [-5.66, 3.27, 49.18], [-5.66, 0.38, 49.02], [-3.16, 4.91, 48.29], [-3.16, 1.63, 48.29], [-4.41, 0.38, 47.59], [-1.91, 0.38, 47.59], [-5.66, 1.62, 46.88], [-5.66, 4.91, 46.88], [-3.16, 0.38, 46.16], [-3.16, 3.27, 46.0], [-5.66, 0.38, 44.4], [-5.66, 3.27, 44.23], [-3.16, 2.02, 43.51], [-3.16, 4.51, 43.51], [-4.41, 3.27, 42.81], [-1.91, 3.27, 42.8], [-5.66, 4.51, 42.1], [-5.66, 2.03, 42.1], [-3.16, 3.27, 41.38], [-3.16, 0.38, 41.21], [-5.66, 3.27, 39.61], [-5.66, 0.38, 39.45], [-3.16, 4.91, 38.73], [-3.16, 1.63, 38.73], [-4.41, 0.38, 38.02], [-1.91, 0.38, 38.02], [-5.66, 1.62, 37.32], [-5.66, 4.91, 37.32], [-3.16, 0.38, 36.59], [-2.95, 3.26, 36.42], [-5.39, 0.37, 34.85], [-4.97, 3.15, 34.45], [-2.53, 2.04, 33.9], [-2.5, 4.47, 33.98], [-3.74, 3.31, 33.08], [-1.22, 3.27, 33.29], [-4.95, 4.64, 32.54], [-4.97, 2.28, 31.97], [-2.28, 3.28, 31.74], [-2.64, 0.36, 31.94]], "largest_force_eV_per_A": 0.058}, "notes_on_the_results": {"warnings": ["In the slab of BaNiO₃, the elements' potentials have shifted from the bulk's by amounts that differ by 0.39 eV, and their mean places its edges.", "The joined cell has next to no gap in r²SCAN, so the offsets depend on how the states there are filled."]}, "run_times": ["structure search with the learned potential PET-MAD and D3 (226 atoms): 425 s on 16 vCPUs (Intel Xeon).", "r²SCAN+rVV10 potentials and edges of a bulk crystal in our DFT code, 2 runs (7 to 10 atoms): 5 s each on 16 vCPUs (AMD EPYC).", "HSE06 band edges of a bulk crystal in our DFT code, 2 runs (7 to 10 atoms): 9 to 17 s each on 16 vCPUs (AMD EPYC).", "r²SCAN+rVV10 relaxation of a slab in our DFT code, 3 runs (100 to 226 atoms): 116 to 853 s each on 16 vCPUs (Intel Xeon).", "r²SCAN+rVV10 single point of a slab in our DFT code, 3 runs (100 to 226 atoms): 45 to 209 s each on 16 vCPUs (AMD EPYC, Intel Xeon)."]}